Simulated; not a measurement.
{"series": "Wet etching by F⁻ with NH₄⁺, with 3 further water molecules: Si–H, with OH or SiH₃ on the centre", "what_changes": "the number of SiH₃ groups on the centre", "about": "These values are gathered from the members' own records, and the series may have further members that aren't given here. A pair of members is compared in the methods that have both. The methods disagree on it if two put it in opposite orders, each by more than any stated margin, and it's otherwise too close to tell if one is within that margin. Signs are counted likewise. A percentage is null where the mean size is within the margin. Agreement between methods doesn't show that they're right.", "quantities": [{"quantity": "the free-energy barrier at 25 °C, in kJ/mol, as the largest rise from the separate reactants, their complex or an intermediate", "methods_and_checks": ["Each cluster is a free molecule, whose name gives the bond that breaks after a dash, or as atoms 1 and 2 of its SMILES, and one step's rate isn't a film's etch rate. The functionals' values are def2-TZVPD single points by PySCF 2.15.1, in SMD water unless another continuum is named, on B3LYP-D4's structures, which a learned potential proposed, and with B3LYP-D4's vibrations. Any CCSD(T) is Psi4 1.11's DLPNO, with MP2's correction to the basis limit and ωB97M-V's solvation. The separate reactants are the cluster alone, and the etchant with its waters, each at 1 mol/L but for water, which is pure. Every method's barrier is along the path whose top is the lowest found by ωB97M-V, though it may start from a minimum beside that path, and every method's highest free energy is on that same path, which needn't be the lowest by the other methods. These calculations missed their check against measurements. ωB97M-V's barriers are 13 kJ/mol (17%) off on average for molecules in water, and order 49 of 53 clearly different pairs rightly, but its differences are about as far off as the measured ones are large. Against films' etch rates it's 27 kJ/mol (30%) off for Si, Ge and their compounds, and 44 (54%) too low for metals' oxides. It orders only 24 of 35 clear pairs of films rightly, and wrongly makes nitride faster than silica in dilute HF, and Ge slower than Si in H₂O₂.", "The etchant's parts start together, and the cost of bringing them together from a dilute bath is left out."], "members": [{"member": "Si(OH)₃–H", "note": "Associative. Its zero leaves out the coming together of F⁻ and NH₄⁺ from a dilute bath, whose free energy is −6 kJ/mol by ωB97M-V at 1 mol/L, from three waters round each.", "ωB97M-V": 88.1, "PBE0-D3(BJ)": 79.2, "r²SCAN-D4": 66.0, "LC-ωPBE-D3(BJ)": 96.0, "CCSD(T)": 93.3, "ωB97M-V in C-PCM": 78.6}, {"member": "Si(SiH₃)(OH)₂–H", "note": "Associative. Its zero leaves out the coming together of F⁻ and NH₄⁺ from a dilute bath, whose free energy is −6 kJ/mol by ωB97M-V at 1 mol/L, from three waters round each.", "ωB97M-V": 76.0, "PBE0-D3(BJ)": 65.1, "r²SCAN-D4": 51.9, "LC-ωPBE-D3(BJ)": 85.3, "CCSD(T)": 83.0, "ωB97M-V in C-PCM": 65.8}, {"member": "Si(SiH₃)₂(OH)–H", "note": "Associative. Its zero leaves out the coming together of F⁻ and NH₄⁺ from a dilute bath, whose free energy is −6 kJ/mol by ωB97M-V at 1 mol/L, from three waters round each.", "ωB97M-V": 82.8, "PBE0-D3(BJ)": 73.5, "r²SCAN-D4": 63.0, "LC-ωPBE-D3(BJ)": 91.6, "CCSD(T)": 92.2, "ωB97M-V in C-PCM": 72.0}, {"member": "Si(SiH₃)₃–H", "note": "Associative. Its zero leaves out the coming together of F⁻ and NH₄⁺ from a dilute bath, whose free energy is −6 kJ/mol by ωB97M-V at 1 mol/L, from three waters round each.", "ωB97M-V": 112.4, "PBE0-D3(BJ)": 106.8, "r²SCAN-D4": 99.6, "LC-ωPBE-D3(BJ)": 119.2, "ωB97M-V in C-PCM": 110.0}], "agreement": {"margin": 4.0, "all methods": {"on_each_member's_sign": {"agree": 4, "disagree": 0}, "on_each_pair's_order": {"agree": 5, "disagree": 0, "too_close_to_tell": 1}}, "PBE0-D3(BJ) against ωB97M-V": {"on_each_member's_sign": {"agree": 4, "disagree": 0}, "on_each_pair's_order": {"agree": 6, "disagree": 0}, "mean_difference": -8.68, "mean_absolute_difference_as_percent_of_the_mean_size": 9.7, "mean_absolute_difference_in_changes_between_members_as_percent_of_their_mean_size": 14.2}, "r²SCAN-D4 against ωB97M-V": {"on_each_member's_sign": {"agree": 4, "disagree": 0}, "on_each_pair's_order": {"agree": 5, "disagree": 0, "too_close_to_tell": 1}, "mean_difference": -19.7, "mean_absolute_difference_as_percent_of_the_mean_size": 21.9, "mean_absolute_difference_in_changes_between_members_as_percent_of_their_mean_size": 31.6}, "LC-ωPBE-D3(BJ) against ωB97M-V": {"on_each_member's_sign": {"agree": 4, "disagree": 0}, "on_each_pair's_order": {"agree": 6, "disagree": 0}, "mean_difference": 8.2, "mean_absolute_difference_as_percent_of_the_mean_size": 9.1, "mean_absolute_difference_in_changes_between_members_as_percent_of_their_mean_size": 7.3}, "ωB97M-V in C-PCM against ωB97M-V": {"on_each_member's_sign": {"agree": 4, "disagree": 0}, "on_each_pair's_order": {"agree": 6, "disagree": 0}, "mean_difference": -8.23, "mean_absolute_difference_as_percent_of_the_mean_size": 9.2, "mean_absolute_difference_in_changes_between_members_as_percent_of_their_mean_size": 22.6}, "CCSD(T) against ωB97M-V": {"on_each_member's_sign": {"agree": 3, "disagree": 0}, "on_each_pair's_order": {"agree": 2, "disagree": 0, "too_close_to_tell": 1}, "mean_difference": 7.2, "mean_absolute_difference_as_percent_of_the_mean_size": 8.7, "mean_absolute_difference_in_changes_between_members_as_percent_of_their_mean_size": 34.7}}}, {"quantity": "the path's highest free energy above the separate reactants at 25 °C, in kJ/mol", "methods_and_checks": ["Each cluster is a free molecule, whose name gives the bond that breaks after a dash, or as atoms 1 and 2 of its SMILES, and one step's rate isn't a film's etch rate. The functionals' values are def2-TZVPD single points by PySCF 2.15.1, in SMD water unless another continuum is named, on B3LYP-D4's structures, which a learned potential proposed, and with B3LYP-D4's vibrations. Any CCSD(T) is Psi4 1.11's DLPNO, with MP2's correction to the basis limit and ωB97M-V's solvation. The separate reactants are the cluster alone, and the etchant with its waters, each at 1 mol/L but for water, which is pure. Every method's barrier is along the path whose top is the lowest found by ωB97M-V, though it may start from a minimum beside that path, and every method's highest free energy is on that same path, which needn't be the lowest by the other methods. These calculations missed their check against measurements. ωB97M-V's barriers are 13 kJ/mol (17%) off on average for molecules in water, and order 49 of 53 clearly different pairs rightly, but its differences are about as far off as the measured ones are large. Against films' etch rates it's 27 kJ/mol (30%) off for Si, Ge and their compounds, and 44 (54%) too low for metals' oxides. It orders only 24 of 35 clear pairs of films rightly, and wrongly makes nitride faster than silica in dilute HF, and Ge slower than Si in H₂O₂.", "The etchant's parts start together, and the cost of bringing them together from a dilute bath is left out."], "members": [{"member": "Si(OH)₃–H", "ωB97M-V": 88.1, "PBE0-D3(BJ)": 79.2, "r²SCAN-D4": 66.0, "LC-ωPBE-D3(BJ)": 96.0, "CCSD(T)": 93.3, "ωB97M-V in C-PCM": 78.6}, {"member": "Si(SiH₃)(OH)₂–H", "ωB97M-V": 76.0, "PBE0-D3(BJ)": 65.1, "r²SCAN-D4": 51.9, "LC-ωPBE-D3(BJ)": 85.3, "CCSD(T)": 83.0, "ωB97M-V in C-PCM": 65.8}, {"member": "Si(SiH₃)₂(OH)–H", "ωB97M-V": 82.8, "PBE0-D3(BJ)": 73.5, "r²SCAN-D4": 63.0, "LC-ωPBE-D3(BJ)": 91.6, "CCSD(T)": 92.2, "ωB97M-V in C-PCM": 72.0}, {"member": "Si(SiH₃)₃–H", "ωB97M-V": 112.4, "PBE0-D3(BJ)": 106.8, "r²SCAN-D4": 99.6, "LC-ωPBE-D3(BJ)": 119.2, "ωB97M-V in C-PCM": 110.0}], "agreement": {"margin": 4.0, "all methods": {"on_each_member's_sign": {"agree": 4, "disagree": 0}, "on_each_pair's_order": {"agree": 5, "disagree": 0, "too_close_to_tell": 1}}, "PBE0-D3(BJ) against ωB97M-V": {"on_each_member's_sign": {"agree": 4, "disagree": 0}, "on_each_pair's_order": {"agree": 6, "disagree": 0}, "mean_difference": -8.68, "mean_absolute_difference_as_percent_of_the_mean_size": 9.7, "mean_absolute_difference_in_changes_between_members_as_percent_of_their_mean_size": 14.2}, "r²SCAN-D4 against ωB97M-V": {"on_each_member's_sign": {"agree": 4, "disagree": 0}, "on_each_pair's_order": {"agree": 5, "disagree": 0, "too_close_to_tell": 1}, "mean_difference": -19.7, "mean_absolute_difference_as_percent_of_the_mean_size": 21.9, "mean_absolute_difference_in_changes_between_members_as_percent_of_their_mean_size": 31.6}, "LC-ωPBE-D3(BJ) against ωB97M-V": {"on_each_member's_sign": {"agree": 4, "disagree": 0}, "on_each_pair's_order": {"agree": 6, "disagree": 0}, "mean_difference": 8.2, "mean_absolute_difference_as_percent_of_the_mean_size": 9.1, "mean_absolute_difference_in_changes_between_members_as_percent_of_their_mean_size": 7.3}, "ωB97M-V in C-PCM against ωB97M-V": {"on_each_member's_sign": {"agree": 4, "disagree": 0}, "on_each_pair's_order": {"agree": 6, "disagree": 0}, "mean_difference": -8.23, "mean_absolute_difference_as_percent_of_the_mean_size": 9.2, "mean_absolute_difference_in_changes_between_members_as_percent_of_their_mean_size": 22.6}, "CCSD(T) against ωB97M-V": {"on_each_member's_sign": {"agree": 3, "disagree": 0}, "on_each_pair's_order": {"agree": 2, "disagree": 0, "too_close_to_tell": 1}, "mean_difference": 7.2, "mean_absolute_difference_as_percent_of_the_mean_size": 8.7, "mean_absolute_difference_in_changes_between_members_as_percent_of_their_mean_size": 34.7}}}]}